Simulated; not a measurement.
{"formula": "Y2RhSbO7", "space_group": "Imma", "property": "phonon spectrum", "method": {"name": "harmonic phonons by finite displacements in r²SCAN", "program": "The DFT code for the forces and phonopy 4.13 for the interpolation, with our own scripts for the force constants and sums", "known_error": "In our tests of r²SCAN on insulators without moments, the highest optical frequency at Γ, without any longitudinal shift, was typically 1.3% from the measured one (91 crystals) and the entropy at 298 K 1.2% (62), with nine in ten within about 6 and 4%, but one soft polar mode was 30% too low."}, "notes": ["The force constants are from frozen waves at 5 distinct wavevectors, on a superlattice that is at least 14 Å across.", "The LO–TO splitting is from Born charges and ε∞ found by perturbation theory with r²SCAN.", "The sums over the modes are given whether or not the crystal survives to each temperature, and leave out anharmonicity and thermal expansion.", "An instability between the calculated wavevectors could be missed, as could a weak one to a uniform strain.", "The Debye temperature is that of a Debye spectrum with the same mean frequency, and can lie far from the usual one, which rests on the sound waves.", "The dispersion's lines are in the reciprocal axes of the conventional cell, and run from Γ up to the wave that doubles the primitive cell. A point with * is interpolated, which is least sure for the lowest branches, and can make a real mode imaginary. At ζ = 0 the longitudinal modes have their shift for that direction.", "Wavevectors q are in the reciprocal axes of the conventional cell.", "The values leave out spin–orbit coupling.", "The remaining notes are on the crystal's structure and ground state.", "In our tests on compounds of Rh, Ir, Pd, Pt or Au with oxygen or a halogen, the gap in r²SCAN was typically 30 to 50% narrower than HSE06's, which may itself be too wide."], "structure": {"cell": {"a": 7.197, "b": 7.319, "c": 10.195}, "sites": [["Y", "4a", 0, 0, 0], ["Y", "4c", 0.25, 0.25, 0.25], ["Rh", "4d", 0.25, 0.25, 0.75], ["Sb", "4b", 0, 0, 0.5], ["O", "4e", 0, 0.25, 0.1286], ["O", "4e", 0, 0.25, 0.4232], ["O", "4e", 0, 0.25, 0.8486], ["O", "16j", 0.2056, 0.0332, 0.6261]], "relaxed_in": "r²SCAN", "starting_structure": "a guess, made by putting other elements into another crystal's structure, and relaxing or resizing it with learned potentials"}, "values": {"has_imaginary_modes": false, "highest_frequency_cm-1": 780, "optical_frequencies_at_gamma_cm-1": [80, 93, 104, 119, 121, 129, 141, 142, 181, 181, 183, 193, 195, 205, 226, 228, 233, 235, 247, 248, 249, 280, 285, 289, 291, 317, 328, 328, 336, 340, 343, 360, 364, 380, 395, 405, 413, 414, 417, 430, 442, 442, 463, 476, 482, 485, 504, 508, 525, 538, 553, 566, 581, 621, 633, 639, 644, 671, 683, 690, 726, 751, 773], "frequencies_at_zone_boundary_cm-1": {"q = (0, 1/2, 1/2)": [83, 89, 100, 101, 104, 129, 131, 137, 144, 165, 173, 173, 178, 183, 187, 192, 193, 200, 214, 218, 235, 237, 241, 242, 266, 289, 295, 300, 313, 322, 334, 334, 341, 344, 352, 376, 383, 397, 417, 417, 428, 436, 438, 438, 461, 463, 465, 470, 471, 494, 534, 536, 561, 567, 570, 586, 611, 615, 659, 674, 679, 682, 696, 717, 774, 775], "q = (1/2, 0, 1/2)": [85, 93, 97, 99, 100, 127, 137, 147, 150, 165, 174, 177, 182, 184, 186, 191, 191, 204, 218, 220, 223, 230, 233, 242, 259, 280, 297, 302, 303, 312, 334, 337, 342, 345, 347, 372, 378, 398, 405, 413, 426, 432, 442, 448, 453, 458, 469, 473, 474, 479, 533, 560, 566, 574, 577, 577, 621, 624, 641, 650, 666, 691, 720, 731, 752, 776], "q = (0, 0, 1)": [90, 102, 113, 116, 118, 119, 121, 126, 161, 171, 177, 179, 179, 180, 190, 192, 194, 204, 208, 211, 212, 239, 249, 253, 258, 269, 285, 298, 305, 309, 328, 331, 338, 353, 368, 378, 396, 409, 414, 416, 417, 430, 434, 454, 457, 462, 464, 471, 479, 491, 534, 540, 565, 568, 582, 584, 606, 613, 626, 636, 695, 706, 717, 732, 754, 780], "q = (1/2, 1/2, 0)": [97, 97, 112, 112, 117, 117, 127, 127, 169, 169, 177, 177, 182, 182, 194, 194, 200, 200, 204, 204, 228, 228, 255, 255, 262, 262, 283, 283, 295, 295, 340, 340, 357, 357, 368, 368, 382, 382, 411, 411, 428, 428, 437, 437, 462, 462, 464, 464, 468, 468, 549, 549, 568, 568, 590, 590, 614, 614, 659, 659, 679, 679, 711, 711, 773, 773]}, "dispersion_cm-1": {"(ζ, 0, 0)": {"ζ = 0": [0, 0, 0, 80, 93, 104, 119, 121, 129, 142, 159, 181, 183, 193, 195, 195, 208, 226, 228, 233, 235, 247, 249, 254, 280, 285, 289, 292, 317, 328, 328, 336, 340, 343, 360, 364, 380, 395, 405, 413, 417, 430, 442, 442, 463, 471, 476, 485, 490, 504, 508, 525, 553, 566, 581, 592, 621, 633, 639, 644, 683, 690, 702, 726, 751, 773], "ζ = 1/2*": [80, 82, 88, 104, 121, 128, 129, 148, 151, 157, 167, 178, 178, 181, 187, 190, 205, 216, 218, 221, 222, 224, 239, 248, 266, 272, 280, 300, 303, 321, 331, 337, 339, 348, 354, 370, 378, 400, 405, 408, 414, 437, 446, 448, 459, 461, 466, 468, 473, 482, 534, 558, 565, 568, 579, 594, 620, 625, 632, 635, 691, 700, 703, 731, 753, 776], "ζ = 1": [90, 102, 113, 116, 118, 119, 121, 126, 161, 171, 177, 179, 179, 180, 190, 192, 194, 204, 208, 211, 212, 239, 249, 253, 258, 269, 285, 298, 305, 309, 328, 331, 338, 353, 368, 378, 396, 409, 414, 416, 417, 430, 434, 454, 457, 462, 464, 471, 479, 491, 534, 540, 565, 568, 582, 584, 606, 613, 626, 636, 695, 706, 717, 732, 754, 780]}, "(0, ζ, 0)": {"ζ = 0": [0, 0, 0, 80, 93, 104, 121, 129, 132, 141, 142, 181, 183, 183, 193, 196, 205, 226, 228, 233, 247, 248, 249, 252, 280, 285, 289, 291, 317, 328, 328, 336, 341, 343, 361, 364, 395, 405, 413, 414, 414, 417, 430, 442, 442, 476, 482, 485, 504, 508, 525, 538, 553, 557, 566, 581, 633, 639, 644, 671, 673, 683, 690, 726, 770, 773], "ζ = 1/2*": [85, 93, 107, 109, 110, 122, 125, 135, 147, 147, 159, 172, 174, 177, 178, 200, 204, 216, 221, 227, 227, 236, 246, 251, 260, 267, 297, 300, 319, 319, 325, 332, 351, 352, 355, 370, 392, 394, 418, 419, 425, 430, 436, 446, 453, 460, 465, 469, 471, 496, 540, 541, 561, 566, 571, 591, 612, 615, 646, 672, 682, 685, 696, 719, 772, 777], "ζ = 1": [90, 102, 113, 116, 118, 119, 121, 126, 161, 171, 177, 179, 179, 180, 190, 192, 194, 204, 208, 211, 212, 239, 249, 253, 258, 269, 285, 298, 305, 309, 328, 331, 338, 353, 368, 378, 396, 409, 414, 416, 417, 430, 434, 454, 457, 462, 464, 471, 479, 491, 534, 540, 565, 568, 582, 584, 606, 613, 626, 636, 695, 706, 717, 732, 754, 780]}, "(0, 0, ζ)": {"ζ = 0": [0, 0, 0, 80, 93, 104, 119, 123, 129, 141, 158, 181, 181, 190, 193, 195, 205, 227, 228, 233, 235, 248, 249, 256, 284, 285, 289, 291, 317, 328, 331, 340, 340, 343, 360, 364, 380, 395, 413, 414, 417, 430, 432, 442, 463, 476, 482, 483, 492, 508, 525, 529, 538, 553, 566, 581, 621, 639, 644, 671, 683, 690, 703, 726, 751, 773], "ζ = 1/2*": [58, 59, 91, 103, 112, 115, 124, 131, 141, 144, 158, 173, 175, 183, 192, 195, 209, 217, 219, 221, 225, 233, 253, 262, 267, 274, 295, 305, 317, 319, 319, 330, 338, 341, 357, 377, 390, 406, 412, 415, 425, 433, 437, 441, 459, 463, 468, 482, 485, 496, 529, 536, 550, 570, 573, 578, 622, 623, 633, 641, 692, 702, 717, 724, 751, 778], "ζ = 1": [90, 102, 113, 116, 118, 119, 121, 126, 161, 171, 177, 179, 179, 180, 190, 192, 194, 204, 208, 211, 212, 239, 249, 253, 258, 269, 285, 298, 305, 309, 328, 331, 338, 353, 368, 378, 396, 409, 414, 416, 417, 430, 434, 454, 457, 462, 464, 471, 479, 491, 534, 540, 565, 568, 582, 584, 606, 613, 626, 636, 695, 706, 717, 732, 754, 780]}}, "density_of_states": {"bin_width_cm-1": 40, "percent_of_modes": [0, 1, 7, 7, 10, 9, 5, 6, 8, 5, 8, 9, 2, 3, 6, 4, 3, 4, 1, 2]}, "mean_frequency_cm-1": 368, "mean_frequency_by_element_cm-1": {"Y": 174, "Rh": 251, "Sb": 249, "O": 458}, "debye_temperature_of_the_mean_frequency_K": 706, "widest_gap_cm-1": 18, "branch_groups": [{"branches": 56, "range_cm-1": [0, 595], "kinetic_energy_percent": {"O": 58, "Y": 21, "Rh": 11, "Sb": 10}}, {"branches": 8, "range_cm-1": [606, 733], "kinetic_energy_percent": {"O": 96}}, {"branches": 2, "range_cm-1": [751, 780], "kinetic_energy_percent": {"O": 97}}], "zero_point_energy_meV_per_atom": 68.5, "vibrational_free_energy_meV_per_atom": {"50 K": 68, "100 K": 67, "200 K": 59, "298 K": 44, "600 K": -38, "1000 K": -202}, "vibrational_entropy_J_per_K_mol_atoms": {"50 K": 0.8, "100 K": 3.9, "200 K": 11.4, "298 K": 18.1, "600 K": 33.0, "1000 K": 45.1}, "isochoric_heat_capacity_J_per_K_mol_atoms": {"50 K": 2.2, "100 K": 7.1, "200 K": 14.7, "298 K": 18.9, "600 K": 23.1, "1000 K": 24.2}, "isochoric_specific_heat_at_298_K_J_per_g_K": 0.403, "mean_on_site_force_constant_N_per_m": {"Y": 199, "Rh": 473, "Sb": 592, "O": 223}, "rms_displacement_along_one_axis_at_298_K_Å": {"Y": 0.069, "Rh": 0.049, "Sb": 0.049, "O": 0.071}, "rms_displacement_along_one_axis_at_0_K_Å": {"Y": 0.036, "Rh": 0.029, "Sb": 0.027, "O": 0.053}, "rms_displacement_by_axis_at_298_K_Å": {"Y": {"a": 0.066, "b": 0.073, "c": 0.069}, "Rh": {"a": 0.049, "b": 0.05, "c": 0.049}, "Sb": {"a": 0.049, "b": 0.048, "c": 0.05}, "O": {"a": 0.072, "b": 0.07, "c": 0.071}}}, "ground_state": {"method": "r²SCAN", "program": "dft", "energy_above_hull_meV_per_atom": 0, "magnetic_order": "none"}, "notes_on_the_results": {"notes": ["The optical frequencies at Γ are without the shift of the longitudinal modes, which takes none above the highest.", "The zone's boundary is listed only where a wave doubles the cell. The softest mode there has 79% of its kinetic energy on Y and 12% on Sb. Y moves furthest."]}, "run_times": {"this_property": ["r²SCAN single point (22 atoms, 128 k-points): 20 s on 4 vCPUs (AMD EPYC).", "r²SCAN single point, 93 runs: from 17 s (22 atoms, 128 k-points) to 59 s (44 atoms, 64 k-points) on 16 vCPUs (AMD EPYC), summing to 55 min.", "r²SCAN DFPT permittivity and Born charges with their ground state (22 atoms, 72 k-points, further k-points of its own for the field's response): 28 s on 16 vCPUs (AMD EPYC).", "phonopy, phonon spectrum and thermal properties from given force constants (22 atoms): 9 s on 4 vCPUs (AMD EPYC).", "phonopy, phonon density of states from given force constants (22 atoms): 5 s on 4 vCPUs (AMD EPYC).", "phonopy, phonon dispersion from given force constants (22 atoms): 2 s on 4 vCPUs (AMD EPYC).", "Together these used 15 vCPU-hours."]}}